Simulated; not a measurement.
{"title": "Ordered monolayers of R–SH (R = pentafluorophenyl) on bare Mo(110)", "method": "Plane-wave PAW DFT in VASP 6.6.1, at 0 K with no vibrations. rev-vdW-DF2 relaxed the structures, and r²SCAN+rVV10, optB88-vdW and BEEF-vdW are single points on those. The three vdW-DFs use VASP's recommended PAW datasets at 500 eV, and r²SCAN+rVV10 harder ones at 600 eV. The single points have real-space projectors, a dipole correction and on a metal a finer mesh of k-points than the relaxations. Smearing is Gaussian, of 0.15 eV on a metal and otherwise 0.03, and energies are extrapolated to none. At each density, rigid molecules with extended chains were packed from random starts, the learned potential PET-MAD-S with D3 relaxed and varied the best of those, and DFT relaxed the lowest few. The free molecule is the lowest of up to four conformers, with its chain extended. Further searches started with a ring lying flat on the face, and at each density also with an upright molecule beside it. That one had to stay bound to the face.", "known_errors": "This kind of calculation missed our marks against measured monolayers, each of which was compared at its measured density, or else at the one with the lowest energy per molecule. For 33 layers the change of work function was off by 0.5 to 0.6 eV (69 to 87%, by the functional), mostly too negative, which is about as poor as guessing one value. Only 8 of those were measured from a clean face, and there rev-vdW-DF2 was off by 0.4 eV (56%). The tilts of 22 were off by 23° (109%), mostly too large. The thicknesses of 13 were off by 18%, and the densities of 18 by 19%, both mostly too small. The energies are unchecked. A second, harder search of 55 random layers found a packing over 0.1 eV lower for 3 of them, by up to 0.3 eV (16%). It moved their changes of work function, which depend strongly on the packing, by about 0.14 eV (12%) on average, and by up to 1.6 eV. Finer k-points moved 16 layers' energies by at most 0.02 eV (0.3% on average). The layer is a perfect crystal with at most three molecules in its cell, on a flat face. So small a cell can space the heads unevenly, which overstates a layer's crowding. A real layer has disordered chains, domains and pinholes, and may rebuild the face, as thiolates do on Cu, Ag and Au by binding adatoms. The search started from the stated form of the head, with acidic protons free to move, so another form may be lower. No barrier to forming the layer, or to its falling apart, was calculated. The energies leave out the entropy that a gas loses on binding, and any solvent, so they don't by themselves say which density forms. ", "face": {"name": "bare Mo(110)", "made": "The slab was cut from the bulk crystal, with 4 atomic layers. The lowest 2 are held at the bulk's places. It keeps the lattice constants of r²SCAN+rVV10, and was relaxed again in each layer's own cell."}, "molecule": {"formula": "C₆HF₅S", "smiles": "Sc1c(F)c(F)c(F)c(F)c1F", "R": "pentafluorophenyl"}, "equation": "R–SH → RS* + ½ H₂", "notation": "* marks what is on the face, and a negative energy is downhill from the clean face and the gas. A tilt is from the face's normal, and the thickness runs from the clean face's highest atom to each molecule's highest, both other than H, and is averaged over the cell's molecules. The change of work function is that of the vacuum level over the face, against that under the slab.", "layers": [{"molecules_per_nm²": 4.09, "area_per_molecule_Å²": 24.5, "molecules_in_the_cell": 2, "k_points": "5×8", "energy_of_the_equation_per_molecule_eV": {"rev-vdW-DF2": -2.68, "r²SCAN+rVV10": -2.97, "optB88-vdW": -2.82, "BEEF-vdW": -2.41}, "energy_per_area_in_rev-vdW-DF2_eV_per_nm²": -11.0, "change_of_work_function_eV": {"rev-vdW-DF2": 0.21, "r²SCAN+rVV10": 0.1, "optB88-vdW": 0.28, "BEEF-vdW": 0.42}, "work_function_of_the_clean_slab_eV": {"rev-vdW-DF2": 4.85, "r²SCAN+rVV10": 4.77, "optB88-vdW": 4.85, "BEEF-vdW": 4.8}, "tilt_of_each_tail_degrees": [8, 8], "thickness_Å": 7.7, "each_molecule's_bonds_to_the_face_Å": ["S–Mo 2.42, S–Mo 2.47, S–Mo 2.52", "S–Mo 2.41, S–Mo 2.44, S–Mo 2.53"], "packings_relaxed_with_the_potential": 71, "DFT's_other_packings_above_it_eV_per_molecule": [0.0, 0.09]}, {"molecules_per_nm²": 3.58, "area_per_molecule_Å²": 28.0, "molecules_in_the_cell": 2, "k_points": "5×7", "energy_of_the_equation_per_molecule_eV": {"rev-vdW-DF2": -2.72, "r²SCAN+rVV10": -2.97, "optB88-vdW": -2.84, "BEEF-vdW": -2.49}, "energy_per_area_in_rev-vdW-DF2_eV_per_nm²": -9.7, "change_of_work_function_eV": {"rev-vdW-DF2": 0.21, "r²SCAN+rVV10": 0.11, "optB88-vdW": 0.27, "BEEF-vdW": 0.41}, "work_function_of_the_clean_slab_eV": {"rev-vdW-DF2": 4.85, "r²SCAN+rVV10": 4.77, "optB88-vdW": 4.86, "BEEF-vdW": 4.8}, "tilt_of_each_tail_degrees": [21, 21], "thickness_Å": 7.4, "each_molecule's_bonds_to_the_face_Å": ["S–Mo 2.45, S–Mo 2.45, S–Mo 2.50", "S–Mo 2.45, S–Mo 2.45, S–Mo 2.50"], "packings_relaxed_with_the_potential": 76, "DFT's_other_packings_above_it_eV_per_molecule": [0.0, 0.03]}, {"molecules_per_nm²": 2.86, "area_per_molecule_Å²": 34.9, "molecules_in_the_cell": 2, "k_points": "5×6", "energy_of_the_equation_per_molecule_eV": {"rev-vdW-DF2": -3.21, "r²SCAN+rVV10": -3.47, "optB88-vdW": -3.14, "BEEF-vdW": -2.52}, "energy_per_area_in_rev-vdW-DF2_eV_per_nm²": -9.2, "change_of_work_function_eV": {"rev-vdW-DF2": 0.5, "r²SCAN+rVV10": 0.43, "optB88-vdW": 0.57, "BEEF-vdW": 0.71}, "work_function_of_the_clean_slab_eV": {"rev-vdW-DF2": 4.85, "r²SCAN+rVV10": 4.77, "optB88-vdW": 4.85, "BEEF-vdW": 4.8}, "tilt_of_each_tail_degrees": [87, 6], "thickness_Å": 5.5, "each_molecule's_bonds_to_the_face_Å": ["C–Mo 2.17, C–Mo 2.18, C–Mo 2.28, C–Mo 2.29, C–Mo 2.36, C–Mo 2.43, C–Mo 2.44, C–Mo 2.44, C–Mo 2.48, S–Mo 2.49, S–Mo 2.50, C–Mo 2.54, S–Mo 2.85", "S–Mo 2.41, S–Mo 2.43, S–Mo 2.59, S–Mo 3.03"], "packings_relaxed_with_the_potential": 53, "doubts": ["Some of these results are doubtful; see the notes after them."], "notes_on_the_results": {"doubts": ["A ring has leant over, and binds the metal through its own carbons, so its values are unlike an upright layer's, which in BEEF-vdW is often the lower.", "Another packing fell 1.47 eV a molecule lower in rev-vdW-DF2, as its C–F bond parted, so this layer may not last."]}}], "between_the_densities": {"molecules_per_nm²_with_the_lowest_energy_per_molecule": {"rev-vdW-DF2": 2.86, "r²SCAN+rVV10": 2.86, "optB88-vdW": 2.86, "BEEF-vdW": 2.86}, "one_density_is_within_0.05_eV_of_the_lowest_in_every_method": true, "energy_of_each_added_molecule_eV": {"from 2.86 to 3.58 per nm²": {"rev-vdW-DF2": -0.8, "r²SCAN+rVV10": -1.0, "optB88-vdW": -1.6, "BEEF-vdW": -2.4}, "from 3.58 to 4.09 per nm²": {"rev-vdW-DF2": -2.4, "r²SCAN+rVV10": -3.0, "optB88-vdW": -2.7, "BEEF-vdW": -1.8}}, "note": "An added molecule's energy is a small difference between two layers, which magnifies their errors several times."}, "structure_of_one_layer": {"molecules_per_nm²": 3.58, "cell_Å": [[-7.261, 5.134, 0.0], [-3.63, -5.134, 0.0], [0.0, 0.0, 30.0]], "atoms_Å": ["Mo -7.26 1.28 1.00 held", "Mo -6.35 2.57 3.22 held", "Mo -5.45 3.85 5.49", "Mo -8.24 0.04 7.65", "Mo -3.63 -1.28 1.00 held", "Mo -2.72 0.00 3.22 held", "Mo -1.81 1.28 5.49", "Mo -4.49 -2.59 7.58", "Mo -4.54 1.28 1.00 held", "Mo -3.63 2.57 3.22 held", "Mo -6.36 -1.28 5.45", "Mo -5.42 -0.01 7.64", "Mo -5.45 3.85 1.00 held", "Mo -8.17 0.00 3.22 held", "Mo -7.26 1.28 5.48", "Mo -6.31 2.53 7.58", "Mo -0.91 -1.28 1.00 held", "Mo 0.00 0.00 3.22 held", "Mo -2.71 -3.86 5.42", "Mo -1.80 -2.59 7.64", "Mo -1.82 1.28 1.00 held", "Mo -4.54 -2.57 3.22 held", "Mo -3.63 -1.29 5.48", "Mo -2.79 0.05 7.65", "Mo -6.35 -1.28 1.00 held", "Mo -5.45 0.00 3.22 held", "Mo -4.52 1.28 5.42", "Mo -3.61 2.56 7.65", "Mo -2.72 -3.85 1.00 held", "Mo -1.82 -2.57 3.22 held", "Mo -0.91 -1.28 5.45", "Mo 0.01 -0.02 7.65", "S -1.37 -0.97 9.43", "C -1.89 -0.57 11.11", "C -1.04 0.16 11.95", "F 0.18 0.55 11.51", "C -1.40 0.48 13.26", "F -0.55 1.17 14.05", "C -2.65 0.08 13.75", "F -3.01 0.39 15.00", "C -3.51 -0.65 12.93", "F -4.72 -1.03 13.40", "C -3.12 -0.98 11.64", "F -3.99 -1.70 10.88", "S -6.80 -0.95 9.43", "C -7.35 -0.59 11.12", "C -7.38 0.70 11.64", "F -6.99 1.76 10.88", "C -7.81 0.96 12.93", "F -7.86 2.23 13.40", "C -8.21 -0.10 13.75", "F -8.63 0.14 15.00", "C -8.18 -1.40 13.26", "F -8.54 -2.43 14.05", "C -7.75 -1.63 11.95", "F -7.72 -2.92 11.52"]}, "run_times": ["rev-vdW-DF2 relaxation of a molecule in VASP, with the learned potential PET-MAD-S choosing the steps (13 atoms): 239 s on 32 vCPUs (AMD EPYC).", "single points of a molecule in VASP, in rev-vdW-DF2, optB88-vdW, BEEF-vdW (13 atoms): 351 s on 32 vCPUs (AMD EPYC).", "single points of a molecule in VASP, in r²SCAN+rVV10 (13 atoms): 213 s on 32 vCPUs (AMD EPYC).", "rev-vdW-DF2 relaxation of a molecule in VASP, with the learned potential PET-MAD-S choosing the steps (2 atoms): 160 s on 8 vCPUs (AMD EPYC).", "single points of a molecule in VASP, in rev-vdW-DF2, optB88-vdW, BEEF-vdW (2 atoms): 206 s on 8 vCPUs (AMD EPYC).", "single points of a molecule in VASP, in r²SCAN+rVV10 (2 atoms): 183 s on 8 vCPUs (AMD EPYC).", "search over packings with the learned potential PET-MAD-S and D3, 5 runs (52 to 64 atoms): 195 to 1,394 s each on 32 vCPUs (AMD EPYC, Intel Xeon).", "rev-vdW-DF2 relaxation in VASP, with the learned potential PET-MAD-S choosing the steps, 7 runs (52 to 64 atoms): 1,917 to 5,418 s each on 32 vCPUs (AMD EPYC, Intel Xeon).", "rev-vdW-DF2 relaxation in VASP, with the learned potential PET-MAD-S choosing the steps, 13 runs (20 to 40 atoms): 545 to 4,408 s each on 16 vCPUs (AMD EPYC, Intel Xeon).", "single points in VASP, in rev-vdW-DF2, optB88-vdW, BEEF-vdW, 5 runs (52 to 64 atoms): 2,905 to 4,099 s each on 32 vCPUs (AMD EPYC).", "single points in VASP, in rev-vdW-DF2, optB88-vdW, BEEF-vdW, 5 runs (28 to 40 atoms): 3,563 to 6,465 s each on 16 vCPUs (AMD EPYC).", "single points in VASP, in r²SCAN+rVV10, 6 runs (28 to 64 atoms): 2,876 to 7,735 s each on 32 vCPUs (AMD EPYC, Intel Xeon).", "single points in VASP, in rev-vdW-DF2, with spin, 3 runs (52 to 64 atoms): 997 to 1,561 s each on 32 vCPUs (AMD EPYC, Intel Xeon).", "search over packings with the learned potential PET-MAD-S and D3, 2 runs (32 atoms): 95 to 205 s each on 16 vCPUs (Intel Xeon)."]}